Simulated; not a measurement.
{"formula": "VBr4F6", "space_group": "P2_1/c", "property": "Bader charges", "method": {"name": "r²SCAN+rVV10, with Bader's analysis of the density", "program": "our DFT code", "known_error": "In our tests on over 100 crystals, our DFT code's and VASP's mean charges of an element differed by 0.01 e in the median, and by about 0.3 e at most, in perchlorates, where our DFT code's match a calculation with all the electrons."}, "notes": ["A Bader charge is not an oxidation state: in a salt it's usually smaller, and in an alloy it also counts how the atoms share the space.", "Our own script averages the atoms' charges, and gives any maximum of the density on a bond between two like atoms of a non-metal or metalloid to those atoms.", "The remaining notes are on the crystal's structure and ground state.", "r²SCAN+rVV10 can choose the wrong magnetic order, or give one to a crystal that really has none."], "caution": "The crystal's structure or ground state is in some doubt; see the notes after the results.", "structure": {"cell": {"a": 5.328, "b": 10.583, "c": 7.355, "beta": 87.79}, "sites": [["V", "2a", 0, 0, 0], ["Br", "4e", 0.2331, 0.1309, 0.4546], ["Br", "4e", 0.4458, 0.6511, 0.8563], ["F", "4e", 0.1233, 0.5745, 0.2966], ["F", "4e", 0.0895, 0.635, 0.6318], ["F", "4e", 0.2926, 0.0713, 0.0356]], "relaxed_in": "r²SCAN+rVV10", "starting_structure": "a guess, made by putting other elements into another crystal's structure, and relaxing or resizing it with learned potentials"}, "values": {"mean_charges_e": {"V": 2.62, "Br": 0.24, "F": -0.6}, "mean_basin_volumes_Å3": {"V": 5.7, "Br": 28.5, "F": 14.5}}, "ground_state": {"method": "r²SCAN+rVV10", "program": "our DFT code", "energy_above_hull_meV_per_atom": 0, "magnetic_order": "ferromagnetic", "kind_of_order_is_decided_in_this_method": false}, "notes_on_the_results": {"notes": ["The remaining notes are on the crystal's structure and ground state.", "The crystal's relaxation moved far from the starting structure.", "The magnetic order is undecided, since the lowest states are too close to rank with confidence.", "The gap depends on the order: in r²SCAN+rVV10 and on the same k-points, another state, with opposed spins and no net moment, has a gap that is 0.12 eV wider.", "In r²SCAN+rVV10, a gap as narrow as this crystal's is often half the real one, or less."]}, "run_times": {"this_property": ["Our DFT code, r²SCAN+rVV10 single point with Bader charges (22 atoms, 108 k-points, spin-polarised): 24 s on 16 vCPUs (AMD EPYC)."]}}